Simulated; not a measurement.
{"series": "Wet etching by water, helped by acetic acid, with 3 further water molecules: Si–OSiH₃, with F or OSiH₃ on the centre", "what_changes": "the number of OSiH₃ groups on the centre", "about": "These values are gathered from the members' own records, and the series may have further members that aren't given here. A pair of members is compared in the methods that have both. The methods disagree on it if two put it in opposite orders, each by more than any stated margin, and it's otherwise too close to tell if one is within that margin. Signs are counted likewise. A percentage is null where the mean size is within the margin. Agreement between methods doesn't show that they're right.", "quantities": [{"quantity": "the free-energy barrier at 25 °C, in kJ/mol, as the largest rise from the separate reactants, their complex or an intermediate", "methods_and_checks": ["Each cluster is a free molecule, whose name gives the bond that breaks after a dash, or as atoms 1 and 2 of its SMILES, and one step's rate isn't a film's etch rate. The functionals' values are def2-TZVPD single points by PySCF 2.15.1, in SMD water unless another continuum is named, on B3LYP-D4's structures, which a learned potential proposed, and with B3LYP-D4's vibrations. Any CCSD(T) is Psi4 1.11's DLPNO, with MP2's correction to the basis limit and ωB97M-V's solvation. The separate reactants are the cluster alone, and the etchant with its waters, each at 1 mol/L but for water, which is pure. Every method's barrier is along the path whose top is the lowest found by ωB97M-V, though it may start from a minimum beside that path, and every method's highest free energy is on that same path, which needn't be the lowest by the other methods. These calculations missed their check against measurements. ωB97M-V's barriers are 13 kJ/mol (17%) off on average for molecules in water, and order 49 of 53 clearly different pairs rightly, but its differences are about as far off as the measured ones are large. Against films' etch rates it's 27 kJ/mol (30%) off for Si, Ge and their compounds, and 44 (54%) too low for metals' oxides. It orders only 24 of 35 clear pairs of films rightly, and wrongly makes nitride faster than silica in dilute HF, and Ge slower than Si in H₂O₂.", "Water's own path also runs in such a bath, so a barrier above water's doesn't mean that this etchant slows the step."], "members": [{"member": "SiF₃–OSiH₃", "note": "Associative.", "ωB97M-V": 34.4, "PBE0-D3(BJ)": 38.2, "r²SCAN-D4": 29.7, "LC-ωPBE-D3(BJ)": 35.7, "ωB97M-V in C-PCM": 40.3}, {"member": "Si(OSiH₃)F₂–OSiH₃", "note": "Associative.", "ωB97M-V": 52.8, "PBE0-D3(BJ)": 55.2, "r²SCAN-D4": 47.6, "LC-ωPBE-D3(BJ)": 53.6, "ωB97M-V in C-PCM": 59.2}, {"member": "Si(OSiH₃)₂F–OSiH₃", "note": "Associative.", "ωB97M-V": 70.7, "PBE0-D3(BJ)": 66.9, "r²SCAN-D4": 58.5, "LC-ωPBE-D3(BJ)": 66.6, "ωB97M-V in C-PCM": 78.0}], "agreement": {"margin": 4.0, "all methods": {"on_each_member's_sign": {"agree": 3, "disagree": 0}, "on_each_pair's_order": {"agree": 3, "disagree": 0}}, "PBE0-D3(BJ) against ωB97M-V": {"on_each_member's_sign": {"agree": 3, "disagree": 0}, "on_each_pair's_order": {"agree": 3, "disagree": 0}, "mean_difference": 0.8, "mean_absolute_difference_as_percent_of_the_mean_size": 6.3, "mean_absolute_difference_in_changes_between_members_as_percent_of_their_mean_size": 20.9}, "r²SCAN-D4 against ωB97M-V": {"on_each_member's_sign": {"agree": 3, "disagree": 0}, "on_each_pair's_order": {"agree": 3, "disagree": 0}, "mean_difference": -7.37, "mean_absolute_difference_as_percent_of_the_mean_size": 14.0, "mean_absolute_difference_in_changes_between_members_as_percent_of_their_mean_size": 20.7}, "LC-ωPBE-D3(BJ) against ωB97M-V": {"on_each_member's_sign": {"agree": 3, "disagree": 0}, "on_each_pair's_order": {"agree": 3, "disagree": 0}, "mean_difference": -0.667, "mean_absolute_difference_as_percent_of_the_mean_size": 3.9, "mean_absolute_difference_in_changes_between_members_as_percent_of_their_mean_size": 14.9}, "ωB97M-V in C-PCM against ωB97M-V": {"on_each_member's_sign": {"agree": 3, "disagree": 0}, "on_each_pair's_order": {"agree": 3, "disagree": 0}, "mean_difference": 6.53, "mean_absolute_difference_as_percent_of_the_mean_size": 12.4, "mean_absolute_difference_in_changes_between_members_as_percent_of_their_mean_size": 3.9}}}, {"quantity": "the path's highest free energy above the separate reactants at 25 °C, in kJ/mol", "methods_and_checks": ["Each cluster is a free molecule, whose name gives the bond that breaks after a dash, or as atoms 1 and 2 of its SMILES, and one step's rate isn't a film's etch rate. The functionals' values are def2-TZVPD single points by PySCF 2.15.1, in SMD water unless another continuum is named, on B3LYP-D4's structures, which a learned potential proposed, and with B3LYP-D4's vibrations. Any CCSD(T) is Psi4 1.11's DLPNO, with MP2's correction to the basis limit and ωB97M-V's solvation. The separate reactants are the cluster alone, and the etchant with its waters, each at 1 mol/L but for water, which is pure. Every method's barrier is along the path whose top is the lowest found by ωB97M-V, though it may start from a minimum beside that path, and every method's highest free energy is on that same path, which needn't be the lowest by the other methods. These calculations missed their check against measurements. ωB97M-V's barriers are 13 kJ/mol (17%) off on average for molecules in water, and order 49 of 53 clearly different pairs rightly, but its differences are about as far off as the measured ones are large. Against films' etch rates it's 27 kJ/mol (30%) off for Si, Ge and their compounds, and 44 (54%) too low for metals' oxides. It orders only 24 of 35 clear pairs of films rightly, and wrongly makes nitride faster than silica in dilute HF, and Ge slower than Si in H₂O₂.", "Water's own path also runs in such a bath, so a barrier above water's doesn't mean that this etchant slows the step."], "members": [{"member": "SiF₃–OSiH₃", "ωB97M-V": 34.4, "PBE0-D3(BJ)": 38.2, "r²SCAN-D4": 29.7, "LC-ωPBE-D3(BJ)": 35.7, "ωB97M-V in C-PCM": 40.3}, {"member": "Si(OSiH₃)F₂–OSiH₃", "ωB97M-V": 52.8, "PBE0-D3(BJ)": 55.2, "r²SCAN-D4": 47.6, "LC-ωPBE-D3(BJ)": 53.6, "ωB97M-V in C-PCM": 59.2}, {"member": "Si(OSiH₃)₂F–OSiH₃", "ωB97M-V": 70.7, "PBE0-D3(BJ)": 66.9, "r²SCAN-D4": 58.5, "LC-ωPBE-D3(BJ)": 66.6, "ωB97M-V in C-PCM": 78.0}], "agreement": {"margin": 4.0, "all methods": {"on_each_member's_sign": {"agree": 3, "disagree": 0}, "on_each_pair's_order": {"agree": 3, "disagree": 0}}, "PBE0-D3(BJ) against ωB97M-V": {"on_each_member's_sign": {"agree": 3, "disagree": 0}, "on_each_pair's_order": {"agree": 3, "disagree": 0}, "mean_difference": 0.8, "mean_absolute_difference_as_percent_of_the_mean_size": 6.3, "mean_absolute_difference_in_changes_between_members_as_percent_of_their_mean_size": 20.9}, "r²SCAN-D4 against ωB97M-V": {"on_each_member's_sign": {"agree": 3, "disagree": 0}, "on_each_pair's_order": {"agree": 3, "disagree": 0}, "mean_difference": -7.37, "mean_absolute_difference_as_percent_of_the_mean_size": 14.0, "mean_absolute_difference_in_changes_between_members_as_percent_of_their_mean_size": 20.7}, "LC-ωPBE-D3(BJ) against ωB97M-V": {"on_each_member's_sign": {"agree": 3, "disagree": 0}, "on_each_pair's_order": {"agree": 3, "disagree": 0}, "mean_difference": -0.667, "mean_absolute_difference_as_percent_of_the_mean_size": 3.9, "mean_absolute_difference_in_changes_between_members_as_percent_of_their_mean_size": 14.9}, "ωB97M-V in C-PCM against ωB97M-V": {"on_each_member's_sign": {"agree": 3, "disagree": 0}, "on_each_pair's_order": {"agree": 3, "disagree": 0}, "mean_difference": 6.53, "mean_absolute_difference_as_percent_of_the_mean_size": 12.4, "mean_absolute_difference_in_changes_between_members_as_percent_of_their_mean_size": 3.9}}}]}